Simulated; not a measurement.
{"film": "amorphous Ga₂O₃", "defect": "an oxygen vacancy", "series": "Oxygen vacancies in amorphous Ga₂O₃, from site to site", "method": "Plane-wave PAW DFT in our DFT code, at the one k-point (¼, ¼, ¼) and at the film's own fixed lattice. r²SCAN found the structures, with the middle of a smooth cutoff at 330 eV in the searches and then at 540 eV. HSE06, DD-PBE0 and HISS are single points at those structures, at 510 eV. DD-PBE0 has 1/ε∞ = 0.307 of exact exchange, by the film's calculated ε∞, and HISS is a double range-separated hybrid. An even number of electrons was relaxed without spin, and then tested for a lower magnetic state in r²SCAN, but in the hybrids only at saddles with a narrow gap. \"HSE06, relaxed\" is no single point, but has each structure converged again in HSE06. At each charge DFT relaxed starting structures about the site, and for a full shell that stayed there a learned potential proposed more. The lowest form at the site was taken, which needn't be the lowest in the cell. Where hops were searched, it then settled, step by step, into any lower minimum that it reaches with its electrons kept, either over less than 0.2 eV or, if that minimum is no hop away, by a way no higher than its lowest hop. Values are for the settled form unless they say otherwise. A vacancy lies at that O site of the perfect film which is left over when all O are matched to those by the least movement, so it can move while trapped electrons stay on some of the same metals. An ionised one often settles at another site, and its main level then includes that move. Annealing, which wasn't done, would let an ionised one find lower sites and the glass close up further about it, and so raise its levels. A hop moves an O or H by over 1.5 Å to another site, or changes what an H is bonded to. It keeps any trapped electrons at every minimum and saddle on its way, and in r²SCAN has a barrier back of at least 0.15 eV. Its barrier is r²SCAN's highest saddle over the start, with no zero-point energy or correction for images. Where it has several, those within 0.1 eV of that one were tested too, and some lower ones, as where its prefactor is large. Its rate adds the waiting time over any of them that lengthens the wait by a quarter or more in some method. An untested one may still be the slowest. A rate is along that one way, and counts no time in any minimum but the start. A hop's end may fall further. A single hop may be undone, so these aren't the activation energies of diffusion. Climbing-image nudged elastic bands (NEBs) ran towards the likeliest neighbouring minima. A saddle was sought at each hump, and any that converged was relaxed down both sides, until saddles, or NEBs with no hump, joined the two ends, or a few rounds had run. The lowest hops found are given, with each sort of end in turn. Rates are from harmonic transition-state theory with quantum modes and no thermal expansion, times Skodje and Truhlar's tunnelling factor for a parabolic barrier. A prefactor is one saddle's rate divided by exp(−barrier/kT), so it includes the zero-point energy, which the barrier leaves out. Every method's rate has r²SCAN's prefactor, in which any other mode within 15 cm⁻¹ of zero counts as 15. The modes are the whole cell's, at the lower cutoff. Structures and charges are r²SCAN's. In, Ga and Zn count as bonded to O within 2.65, 2.35 and 2.5 Å, and to H within 2.45, 2.2 and 2.25. A bond to O is broken or made if it passes that by 0.15 Å on both sides. Coordinates are in Å from the O, the vacant site, the H or the middle of two H.", "film's_making": "The film is modelled by 8 cubic, periodic and stoichiometric cells of 180 atoms, with no surface and no hydrogen of their own. A learned potential cooled each from a melt, at 10 K/ps from 1,900 to 700 K, at no pressure. r²SCAN relaxed the cells to zero pressure, though a cube keeps a shear stress of about 1 GPa, and aged them: it put a vacancy (neutral, and +2) or a proton at each O, or a hydride beside each metal atom, relaxed, undid that and relaxed again, and kept any form that was over 0.04 eV lower with no O–O or metal–metal bond. A wider search can still find lower ones. A sputtered or ALD film isn't made so, and its structure may differ.", "known_errors": "At 34 sites r²SCAN's search was repeated with twice the effort and another seed. Of their 50 lowest barriers, 37 stayed within 0.05 eV. The rest moved by a median of 24%, and three several-fold, mostly as the defect began in another form. At the full cutoff and with opposite finite differences, 12 hops' r²SCAN prefactors moved by 0.08 of a decade (root mean square; 20%), but the harmonic approximation itself wasn't tested. Converged again in cells eight times as large, in r²SCAN at the lower cutoff, 61 barriers moved by 0.10 eV (root mean square; 12% of their mean), and most where the defect rearranges the film widely. Nine more had saddles whose filled level lay over r²SCAN's conduction edge or within 0.3 eV of it, and at least four of those ionised. Even with their electrons kept at the defect, the nine fell by 25% on average (17% in HSE06 at those structures), and two by over 75%. At the same structures, 31 r²SCAN barriers differed in VASP by 0.05 eV (root mean square; 6%). Against the RPA at the same structures, 36 barriers of defects with H were on average 12% lower in r²SCAN, and 7 to 8% in HSE06 and DD-PBE0, while HISS's scattered by 12%. For 24 of bare vacancies, the root mean square difference was 5% in HSE06 and DD-PBE0, 10% in r²SCAN and 14% in HISS. ", "lab_check": "We found no measured barrier or rate that is known to be this defect's, so these values are unchecked. Models of films' anneals and transistors' drift that were built on like calculations have missed their tests against measurements.", "cell": {"atoms": "Ga72 O108", "side_Å": 12.87, "film's_density_g/cm³": 5.26}, "site": "cell 5, site 165 (Ga3), an O that was chosen at random, apart from its cell's others", "charges": [{"charge": "+2", "start": {"vacant_O_site_in_the_perfect_film": {"its_metals_(and_how_many_O_each_has)": "Ga at 1.88 Å (5 O), Ga at 1.88 Å (5 O), Ga at 1.93 Å (5 O)", "Bader_charge_e": -1.31, "electron's_potential_energy_over_the_mean_at_O_eV": 0.59}}, "search": "14 relaxations at neighbouring places, 17 NEBs and 27 saddles, after pooling with another search in this cell", "hops": [{"hop": "the vacancy moves", "saddles_on_the_way": 1, "film's_change": {"furthest_move": "O by 1.78 Å", "move_over_0.5_Å": "6 O and 5 Ga", "bonds_broken": "6 Ga–O", "bonds_made": "7 Ga–O"}, "saddle": {"its_unstable_mode_moves_most": "O", "moving_O's_metals": "Ga at 1.84 Å (4 O), Ga at 1.91 Å (6 O)", "atoms_within_3.5_Å_of_the_moving_O_xyz": "O 0.00 0.00 0.00; Ga -0.97 1.12 -1.09; Ga 1.83 0.07 0.53; Ga -0.12 0.65 2.49; O 1.25 -0.81 2.18; Ga -0.37 -2.16 1.58; O 1.37 1.76 1.55; Ga 0.80 -2.18 -1.67; O 0.03 -2.87 -0.09; O 2.49 1.16 -0.96; O 2.43 -1.61 -0.53; O -0.10 2.83 -0.95; O -1.23 -0.92 2.69; O -2.73 1.21 -0.86; O -0.68 0.91 -2.98; Ga 0.65 3.20 0.68; O -1.85 1.55 2.40; O -2.85 -1.81 -0.69; O 1.82 -0.88 -2.84", "imaginary_wavenumber_cm⁻¹": 92}, "end": {"metals_about_the_emptied_site": "Ga3"}, "end_over_the_start_eV": {"r²SCAN": -0.29, "HSE06": -0.35, "DD-PBE0": -0.41, "HISS": -0.48, "HSE06, relaxed": -0.34}, "barrier_eV": {"r²SCAN": 0.26, "HSE06": 0.29, "DD-PBE0": 0.32, "HISS": 0.37, "HSE06, relaxed": 0.29}, "barrier's_range_across_methods": {"eV": 0.11, "percent_of_their_mean": 37}, "zero-point_change_eV": -0.03, "rates": {"100 °C": {"prefactor_THz": 8.8, "log10_of_the_rate_per_second": {"r²SCAN": 9.4, "HSE06": 9.1, "DD-PBE0": 8.7, "HISS": 7.9, "HSE06, relaxed": 9.0}, "range_in_decades": 1.5}, "250 °C": {"prefactor_THz": 7.8, "log10_of_the_rate_per_second": {"r²SCAN": 10.4, "HSE06": 10.1, "DD-PBE0": 9.8, "HISS": 9.3, "HSE06, relaxed": 10.1}, "range_in_decades": 1.1}, "400 °C": {"prefactor_THz": 7.4, "log10_of_the_rate_per_second": {"r²SCAN": 10.9, "HSE06": 10.7, "DD-PBE0": 10.5, "HISS": 10.1, "HSE06, relaxed": 10.7}, "range_in_decades": 0.8}}}, {"hop": "the vacancy moves", "saddles_on_the_way": 2, "at_the_highest": "a rearrangement on the way", "film's_change": {"furthest_move": "O by 2.02 Å", "move_over_0.5_Å": "1 O", "bonds_broken": "2 Ga–O", "bonds_made": "3 Ga–O"}, "saddle": {"its_unstable_mode_moves_most": "O", "moving_O's_metals": "Ga at 1.79 Å (4 O), Ga at 1.96 Å (5 O)", "atoms_within_3.5_Å_of_the_moving_O_xyz": "O 0.00 0.00 0.00; Ga -1.68 -0.58 0.18; Ga 0.99 -0.92 -1.42; Ga -0.09 1.90 -1.63; Ga 0.74 -1.62 1.90; O 0.39 0.39 -2.62; O 2.62 -0.36 -0.70; O -1.46 -2.14 1.10; O -0.02 -2.51 -1.33; O -0.22 -0.24 2.90; O 1.08 2.72 -0.55; O -2.61 -0.86 -1.38; O -2.82 0.42 1.28; O 2.53 -1.13 1.90; Ga 3.20 0.42 0.96", "imaginary_wavenumber_cm⁻¹": 177}, "end": {"metals_about_the_emptied_site": "Ga4"}, "end_over_the_start_eV": {"r²SCAN": -0.01, "HSE06": -0.01, "DD-PBE0": -0.01, "HISS": -0.02, "HSE06, relaxed": 0.0}, "barrier_eV": {"r²SCAN": 0.34, "HSE06": 0.37, "DD-PBE0": 0.4, "HISS": 0.47, "HSE06, relaxed": 0.38}, "barrier's_range_across_methods": {"eV": 0.13, "percent_of_their_mean": 34}, "zero-point_change_eV": -0.01, "rates": {"100 °C": {"prefactor_THz": 4.0, "log10_of_the_rate_per_second": {"r²SCAN": 8.0, "HSE06": 7.6, "DD-PBE0": 7.2, "HISS": 6.2, "HSE06, relaxed": 7.4}, "range_in_decades": 1.8}, "250 °C": {"prefactor_THz": 3.8, "log10_of_the_rate_per_second": {"r²SCAN": 9.3, "HSE06": 9.0, "DD-PBE0": 8.7, "HISS": 8.0, "HSE06, relaxed": 8.9}, "range_in_decades": 1.3}, "400 °C": {"prefactor_THz": 3.7, "log10_of_the_rate_per_second": {"r²SCAN": 10.0, "HSE06": 9.8, "DD-PBE0": 9.6, "HISS": 9.0, "HSE06, relaxed": 9.7}, "range_in_decades": 1.0}}}, {"hop": "the vacancy moves", "saddles_on_the_way": 2, "at_the_highest": "a rearrangement on the way", "film's_change": {"furthest_move": "O by 2.27 Å", "move_over_0.5_Å": "3 O", "bonds_broken": "4 Ga–O", "bonds_made": "3 Ga–O"}, "saddle": {"its_unstable_mode_moves_most": "O", "moving_O's_metals": "Ga at 1.79 Å (4 O), Ga at 1.88 Å (5 O)", "atoms_within_3.5_Å_of_the_moving_O_xyz": "O 0.00 0.00 0.00; Ga -0.89 -0.59 -1.43; Ga 1.16 0.80 1.25; O 0.73 -0.74 2.32; Ga -1.02 -1.24 2.14; Ga 2.22 0.87 -1.65; O 2.48 1.51 0.04; O -1.70 0.89 -2.22; O 0.33 2.26 2.09; O -1.95 -2.11 -1.20; O 0.08 -1.55 -2.74; O -0.87 -2.83 1.12; O 0.95 1.96 -2.53; O 2.60 -0.85 -2.00; O -0.94 3.26 -0.36; Ga -2.28 2.34 -1.10; O -3.11 1.57 0.36", "imaginary_wavenumber_cm⁻¹": 145}, "end": {"metals_about_the_emptied_site": "Ga3"}, "end_over_the_start_eV": {"r²SCAN": 0.0, "HSE06": 0.05, "DD-PBE0": 0.06, "HISS": 0.1, "HSE06, relaxed": 0.05}, "barrier_eV": {"r²SCAN": 0.48, "HSE06": 0.49, "DD-PBE0": 0.49, "HISS": 0.47, "HSE06, relaxed": 0.49}, "barrier's_range_across_methods": {"eV": 0.02, "percent_of_their_mean": 4}, "zero-point_change_eV": -0.01, "rates": {"100 °C": {"prefactor_THz": 7.8, "log10_of_the_rate_per_second": {"r²SCAN": 6.4, "HSE06": 6.3, "DD-PBE0": 6.3, "HISS": 6.6, "HSE06, relaxed": 6.3}, "range_in_decades": 0.3}, "250 °C": {"prefactor_THz": 8.0, "log10_of_the_rate_per_second": {"r²SCAN": 8.3, "HSE06": 8.2, "DD-PBE0": 8.2, "HISS": 8.4, "HSE06, relaxed": 8.2}, "range_in_decades": 0.2}, "400 °C": {"prefactor_THz": 8.1, "log10_of_the_rate_per_second": {"r²SCAN": 9.3, "HSE06": 9.2, "DD-PBE0": 9.3, "HISS": 9.4, "HSE06, relaxed": 9.2}, "range_in_decades": 0.2}}}, {"hop": "the vacancy moves", "saddles_on_the_way": 1, "film's_change": {"furthest_move": "O by 2.01 Å", "move_over_0.5_Å": "3 O", "bonds_broken": "5 Ga–O", "bonds_made": "2 Ga–O"}, "saddle": {"its_unstable_mode_moves_most": "O", "moving_O's_metals": "Ga at 1.80 Å (4 O), Ga at 2.00 Å (6 O), Ga at 2.22 Å (5 O)", "atoms_within_3.5_Å_of_the_moving_O_xyz": "O 0.00 0.00 0.00; Ga 1.25 1.04 -0.77; Ga -0.51 -1.65 1.00; Ga -1.55 1.26 0.96; O -1.37 -0.23 2.03; O 1.24 -1.40 1.82; Ga 1.03 -1.98 -1.43; O 1.78 -0.27 -2.07; O -2.49 1.07 -0.62; O -2.08 -1.94 -0.14; O 0.45 2.47 -1.62; Ga 1.01 0.17 2.87; O 2.67 1.70 0.17; O 0.21 -3.23 -0.11; O -0.90 2.99 0.95; Ga -3.24 -0.64 -0.82; O -0.44 -2.46 -2.41", "imaginary_wavenumber_cm⁻¹": 157}, "end": {"metals_about_the_emptied_site": "Ga3"}, "end_over_the_start_eV": {"r²SCAN": -0.35, "HSE06": -0.38, "DD-PBE0": -0.4, "HISS": -0.51, "HSE06, relaxed": -0.37}, "barrier_eV": {"r²SCAN": 0.68, "HSE06": 0.73, "DD-PBE0": 0.76, "HISS": 0.8, "HSE06, relaxed": 0.73}, "barrier's_range_across_methods": {"eV": 0.12, "percent_of_their_mean": 16}, "zero-point_change_eV": -0.04, "rates": {"100 °C": {"prefactor_THz": 120.0, "log10_of_the_rate_per_second": {"r²SCAN": 4.9, "HSE06": 4.3, "DD-PBE0": 3.9, "HISS": 3.3, "HSE06, relaxed": 4.2}, "range_in_decades": 1.6}, "250 °C": {"prefactor_THz": 110.0, "log10_of_the_rate_per_second": {"r²SCAN": 7.5, "HSE06": 7.1, "DD-PBE0": 6.8, "HISS": 6.4, "HSE06, relaxed": 7.0}, "range_in_decades": 1.1}, "400 °C": {"prefactor_THz": 110.0, "log10_of_the_rate_per_second": {"r²SCAN": 9.0, "HSE06": 8.6, "DD-PBE0": 8.4, "HISS": 8.1, "HSE06, relaxed": 8.5}, "range_in_decades": 0.9}}}]}, {"charge": "0", "start": {"vacant_O_site_in_the_perfect_film": {"its_metals_(and_how_many_O_each_has)": "Ga at 1.88 Å (5 O), Ga at 1.88 Å (5 O), Ga at 1.93 Å (5 O)", "Bader_charge_e": -1.31, "electron's_potential_energy_over_the_mean_at_O_eV": 0.59}, "trapped_electrons": {"of_the_highest_filled_level": "Ga with 4 O has 25% (and gains 0.78 e), Ga with 4 O has 15% (and gains 0.39 e)", "closest_of_those_metals": "Ga–Ga at 2.64 Å, against 3.10 in the perfect film"}}, "search": "15 relaxations at neighbouring places, 11 NEBs and 13 saddles", "ionising": "It can give electrons to the conduction band. In r²SCAN the lowest such way found has its top 0.47 eV over the start. That is only an upper bound, and has no rate, since the band lies well over its true edge at this k-point.", "hops": "None with a converged saddle and its electrons trapped all the way was found within about 3.5 eV, which doesn't show that there is none."}], "note_on_the_runs": "A run of rough relaxations has up to four, with the time of all and the steps of the longest.", "run_times": ["rough r²SCAN relaxations of a search, in our DFT code, 8 runs (179 atoms): 248 to 432 s each on 8 vCPUs (AMD EPYC).", "rough r²SCAN bands, with their saddles and descents, in our DFT code, 28 runs (179 atoms): 334 to 1,613 s each on 8 vCPUs (AMD EPYC, Intel Xeon).", "a rough r²SCAN saddle and its descents, in our DFT code (179 atoms): 605 s on 4 vCPUs (Intel Xeon).", "r²SCAN saddle search and single point, in our DFT code, 5 runs (179 atoms): 300 to 820 s each on 8 vCPUs (AMD EPYC, Intel Xeon).", "single points in HSE06, DD-PBE0, HISS, with the search for lower states, in our DFT code, 2 runs (179 atoms): 38 to 41 s each on one H100.", "HSE06 saddle search and single point, in our DFT code (179 atoms): 32 s on one H100.", "r²SCAN relaxation and single point, in our DFT code, 4 runs (179 atoms): 223 to 270 s each on 8 vCPUs (AMD EPYC, Intel Xeon).", "HSE06 relaxation and single point, in our DFT code (179 atoms): 22 s on one H100.", "the whole cell's rough r²SCAN force constants, by finite differences, in our DFT code, 4 runs (179 atoms): 179 to 198 s each on one H200.", "the whole cell's rough r²SCAN force constants, by finite differences, in our DFT code, 2 runs (179 atoms): 178 to 183 s each on one H100.", "single points in HSE06, DD-PBE0, HISS, with the search for lower states, in our DFT code, 6 runs (179 atoms): 44 to 67 s each on one H200.", "HSE06 saddle search and single point, in our DFT code, 3 runs (179 atoms): 24 to 34 s each on one H200.", "HSE06 relaxation and single point, in our DFT code, 3 runs (179 atoms): 18 to 28 s each on one H200.", "single points in r²SCAN, HSE06, DD-PBE0, HISS, with the search for lower states, in our DFT code, 2 runs (179 atoms): 38 to 40 s each on one H100."]}